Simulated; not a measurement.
{"formula": "RaCuScSe3", "space_group": "Cmcm", "property": "Bader charges", "method": {"name": "r²SCAN+rVV10, with Bader's analysis of the density", "program": "our DFT code", "known_error": "In our tests on over 100 crystals, our DFT code's and VASP's mean charges of an element differed by 0.01 e in the median, and by about 0.3 e at most, in perchlorates, where our DFT code's match a calculation with all the electrons."}, "notes": ["Sites are numbered by element in the order of the structure's list, and are given only where an element's atoms differ by 0.05 e or more.", "A Bader charge is not an oxidation state: in a salt it's usually smaller, and in an alloy it also counts how the atoms share the space.", "Our own script averages the atoms' charges, and gives any maximum of the density on a bond between two like atoms of a non-metal or metalloid to those atoms.", "The values leave out spin–orbit coupling.", "The remaining notes are on the crystal's structure and ground state.", "Nearly all the compounds of Ra from which the hull is built are copies of like elements' compounds, so a missing competing phase is likelier than usual.", "r²SCAN+rVV10 puts Cu's and Ag's filled d levels too high, so such a compound's gap is typically 0.6 to 1.1 eV too narrow, and can close."], "values": {"mean_charges_e": {"Ra": 1.48, "Cu": 0.33, "Sc": 1.8, "Se": -1.2}, "charges_of_unlike_sites_e": {"Se1": -1.16, "Se2": -1.22}, "mean_basin_volumes_Å3": {"Ra": 29.4, "Cu": 13.8, "Sc": 10.9, "Se": 31.1}}, "structure": {"cell": {"a": 4.071, "b": 14.146, "c": 10.25}, "sites": [["Ra", "4c", 0, 0.2539, 0.25], ["Cu", "4c", 0, 0.5349, 0.25], ["Sc", "4a", 0, 0, 0], ["Se", "4c", 0, 0.9389, 0.25], ["Se", "8f", 0, 0.373, 0.5508]], "relaxed_in": "r²SCAN+rVV10", "starting_structure": "a guess, made by putting other elements into another crystal's structure, with its cell estimated from like compounds, by learned potentials and a fit to DFT's volumes"}, "ground_state": {"method": "r²SCAN+rVV10", "program": "our DFT code", "energy_above_hull_meV_per_atom": 0, "magnetic_order": "none"}, "run_times": {"this_property": ["Our DFT code, r²SCAN+rVV10 single point with Bader charges (12 atoms, 144 k-points): 91 s on 4 vCPUs (Intel Xeon)."]}}